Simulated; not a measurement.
{"reaction": "Si(CH3)4 + HI → SiI(CH3)3 + CH4", "what": "Protolysis in the gas: the I of HI takes the place of CH3 on Si, and that leaves with its H.", "about": "One reaction of two uncharged molecules in the gas. The first is a precursor for atomic layer or chemical vapour deposition, a fragment of one or the product of its earlier exchanges, and the other a co-reactant, etchant, by-product or radical that it may meet. Such reactions run where doses overlap, and are only analogues of those on a surface. The reaction was listed by rule, so the same pair may react faster in another way, and its molecules may never have been made. Each is taken as a monomer, though some, such as BH3 and many of Al's, dimerise. Formulas show which atoms are joined, and no multiple bonds.", "method": {"program": "PySCF 2.15.1, in Gaussian basis sets with density fitting. Elements beyond Kr have scalar-relativistic core potentials, and lighter ones no relativity.", "search": "The learned potential OrbMol-v2 searched each molecule's shapes, conformers and spins. It sought the path from random guesses with the bonds half made, and by drawing the free molecules together, and followed each saddle down on both sides. Isomers of one complex are taken to interconvert freely.", "structures": "The lowest few forms of each molecule and the lowest path's saddles were relaxed in ωB97X-D3(BJ), in def2-TZVP with def2-SVP on C and H. So were that path's intermediates, and the reactants' complex and the deepest one where the potential binds them by over 34 kJ/mol, in one whole spin. That functional also gave the harmonic vibrations (by finite differences), the dipoles, the Mayer bond orders and the Hirshfeld charges, whose free atoms are spherical, spin-restricted Hartree–Fock ones.", "energies": "Single points on those structures in def2-TZVPD, with no counterpoise correction. ωB97M-V is the main method, and each molecule has the spin that is lowest in it. Open shells are unrestricted, and so is a singlet saddle, pair's complex or molecule with a partly filled d shell, where ωB97X-D3(BJ) finds that lower. Those states were tested for stability only in that functional, from which the others start. The d⁰ molecules of Cr, Ru and Os were tested too, unless a doubt says otherwise, but are taken as open shells only where all four functionals prefer that by 8 kJ/mol or more, since exact exchange favours it. Other singlet molecules are restricted and untested. r²SCAN has no exact exchange, and usually puts barriers too low. Spin–orbit coupling is left out, but for the levels of free O, OH and halogen atoms, which are from separate first-order PBE0 runs in our DFT code.", "CCSD(T)": "On restricted Hartree–Fock orbitals with a frozen core, in def2-TZVPP, plus MP2's change on going to def2-QZVPP. It isn't extrapolated to a complete basis. Transition metals' outer s and p shells, and the d shells of Ga to Br and In to I, are correlated in these valence bases with no counterpoise correction, which overbinds their saddles and complexes (by up to 26 kJ/mol, or 39%, in a few tests in MP2).", "thermal_terms": "Ideal gases at 1 bar, of rigid rotors with unscaled harmonic vibrations, each in one conformer. The entropy of modes under about 100 cm⁻¹ is damped by Grimme's formula. All the methods share these terms.", "rates": "Transition-state theory from the free reactants over each saddle, with Eckart's tunnelling. That is in series with their meeting, as hard spheres 5 Å across, and with the products' parting, by detailed balance with such a meeting (or for a single product, with its falling apart at kT/h). They're forward rates, in the limit of high pressure, with any complex in a steady state. An error of 10 kJ/mol changes one eightfold at 300 °C. The shared entropies' error can be tenfold too, and isn't in the spread."}, "known_errors": ["Against measurements on small molecules, ωB97M-V missed three of our five marks. Its reaction enthalpies are off by 7 kJ/mol on average (8%) in 27 cases with no transition metal, which passed, and by 20 (24%) in 14 with one, which missed. Its 16 rates of abstraction are off threefold on average, which passed. Its 12 other rates are off twentyfold, and their changes between like cases by 106%, which missed. The worst are its only two of transition metals: Ti(NMe2)4 with NH3 is ten million times too slow, for no known reason, and Fe(CO)4 with H2, which changes spin, 20,000 times too fast. Its 20 activation energies are off by 7 kJ/mol (42%), which missed. In that order CCSD(T), which lacks that Ti case, is off by 6%, 16%, elevenfold, eightfold and 21%. Four more cases have no calculated rate. Nearly all the rates are of silanes and germanes, and none is of Mo, W, Ru, Rh or Ir, nor of an exchange between centres, a silylation, an addition to an oxo or a transfer of O.", "In 47 random cases with a rate, most of them small, a separate search from other random starts gave one over ten times higher in 1 (2%), by 300,000 times, and over ten times lower in 2.", "DFT refines only the potential's lowest saddle for a stage, unless that fails. "], "molecules": {"Si(CH3)4": {"spin": "singlet", "reacting_bonds": ["Si–C 1.88 Å, order 1.12"], "charges_e": ["Si +0.39"], "dipole_D": 0.0, "symmetry_number": 12}, "HI": {"spin": "singlet", "reacting_bonds": ["H–I 1.61 Å, order 0.99"], "dipole_D": 0.51, "symmetry_number": 1}, "SiI(CH3)3": {"spin": "singlet", "reacting_bonds": ["Si–I 2.45 Å, order 1.06"], "charges_e": ["Si +0.35"], "dipole_D": 2.63, "symmetry_number": 3}, "CH4": {"spin": "singlet", "reacting_bonds": ["H–C 1.10 Å, order 1.00"], "dipole_D": 0.0, "symmetry_number": 12}}, "reaction_enthalpy_at_298_K_kJ_mol": {"ωB97M-V": -96.4, "PW6B95-D3(BJ)": -102.4, "PBE0-D3(BJ)": -101.4, "r²SCAN-D4": -100.0, "CCSD(T)": -99.1, "range": "6.0 kJ/mol, 6% of their mean size", "signs": "agree"}, "of_which_zero_point_kJ_mol": 10.3, "reaction_entropy_at_298_K_J_mol_K": 5.9, "ωB97M-V_reaction_free_energy_at_1_bar_kJ_mol": {"100 °C": -98.5, "200 °C": -98.8, "300 °C": -98.9, "400 °C": -98.8}, "paths": [{"whole_spin": "singlet", "tries": 192, "path": "The lowest found. A lower one may exist.", "stages": [{"saddle_between": "the reactants' complex and the products' complex, by descents in DFT", "imaginary_mode_cm-1": "108i", "enthalpy_over_the_free_reactants_at_298_K_kJ_mol": {"ωB97M-V": 133.1, "PW6B95-D3(BJ)": 128.3, "PBE0-D3(BJ)": 120.7, "r²SCAN-D4": 123.0, "CCSD(T)": 143.3, "range": "22.6 kJ/mol, 17% of their mean size", "signs": "agree"}, "of_which_zero_point_kJ_mol": 11.8, "entropy_at_298_K_J_mol_K": -128.8, "parting": ["Si–C 2.20 Å, order 0.52", "H–I 2.25 Å, order 0.36"], "forming": ["Si–I 3.36 Å, order 0.17", "H–C 1.20 Å, order 0.58"], "other_bonds_between_the_two": ["Si–H 1.87 Å, order 0.18"], "charge_on_the_first_reactants_atoms_e": 0.44, "structure_Å": "C 0.00 0.00 0.00; H -0.18 0.63 -0.88; H -0.89 0.10 0.64; H 0.11 -1.06 -0.30; Si 1.52 0.54 0.90; C 2.79 1.66 0.15; H 2.38 2.18 -0.73; H 3.09 2.44 0.87; H 3.67 1.07 -0.13; C 2.39 -0.98 1.57; H 2.77 -1.54 0.69; H 1.72 -1.65 2.12; H 3.26 -0.73 2.20; C 1.02 1.20 2.93; H 2.07 1.19 3.23; H 0.51 1.99 3.51; H 0.50 0.26 3.14; I -0.18 3.42 0.63; H 0.70 1.83 1.96"}], "lowest_complexes_found": [{"what": "the reactants' complex", "enthalpy_over_the_free_reactants_at_298_K_kJ_mol": {"ωB97M-V": -1.7, "PW6B95-D3(BJ)": -3.1, "PBE0-D3(BJ)": -3.7, "r²SCAN-D4": -0.5, "range": "3.2 kJ/mol, of values near zero", "signs": "too near zero to tell"}, "entropy_at_298_K_J_mol_K": -71.9, "parting": ["Si–C 1.88 Å, order 1.11", "H–I 1.61 Å, order 0.97"], "forming": ["Si–I 4.77 Å, order 0.00", "H–C 3.17 Å, order 0.00"], "charge_on_the_first_reactants_atoms_e": -0.02}]}], "rates": {"°C": [100, 200, 300, 400], "log10_rate_constant_cm3_per_molecule_and_s": {"ωB97M-V": [-31.8, -27.8, -25.1, -23.2], "PW6B95-D3(BJ)": [-31.2, -27.2, -24.7, -22.9], "PBE0-D3(BJ)": [-30.1, -26.4, -24.0, -22.3], "r²SCAN-D4": [-30.4, -26.7, -24.2, -22.5], "CCSD(T)": [-33.3, -28.9, -26.0, -24.0], "range": [3.2, 2.5, 2.0, 1.7]}, "ωB97M-V_log10_chance_per_collision": [-22.3, -18.3, -15.7, -13.9], "ωB97M-V_limited_at_300_°C_by": "a saddle", "ωB97M-V_tunnelling_factor_at_the_highest_saddle": [1.0, 1.0, 1.0, 1.0]}, "run_times": ["search over shapes, conformers and spins, with the learned potential OrbMol-v2, 4 runs (2 to 17 atoms): 7 to 30 s each on 4 vCPUs (AMD EPYC, Intel Xeon).", "ωB97X-D3(BJ) relaxations and vibrations, and single points in four functionals, in PySCF, 2 runs (14 to 17 atoms): 281 to 282 s each on 8 vCPUs (AMD EPYC).", "ωB97X-D3(BJ) relaxations and vibrations, and single points in four functionals, in PySCF, 2 runs (2 to 5 atoms): 11 to 15 s each on 4 vCPUs (AMD EPYC).", "search for a reaction's path, with the learned potential OrbMol-v2, 2 runs (19 atoms): 482 to 941 s each on 16 vCPUs (AMD EPYC, Intel Xeon).", "ωB97X-D3(BJ) saddle search and vibrations, and single points in four functionals, in PySCF, 2 runs (19 atoms): 2,299 to 2,578 s each on 8 vCPUs (AMD EPYC, Intel Xeon).", "ωB97X-D3(BJ) relaxation of a complex, its vibrations, and single points in four functionals, in PySCF (19 atoms): 1,107 s on 8 vCPUs (AMD EPYC).", "CCSD(T) in a triple-zeta basis, and MP2 in that and a quadruple-zeta one, in PySCF, 2 runs (19 atoms): 1,991 to 2,105 s each on 32 vCPUs (AMD EPYC, Intel Xeon).", "CCSD(T) in a triple-zeta basis, and MP2 in that and a quadruple-zeta one, in PySCF, 2 runs (14 to 17 atoms): 568 to 1,135 s each on 16 vCPUs (AMD EPYC).", "CCSD(T) in a triple-zeta basis, and MP2 in that and a quadruple-zeta one, in PySCF, 2 runs (2 to 5 atoms): 5 to 7 s each on 4 vCPUs (AMD EPYC)."]}